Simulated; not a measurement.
{"formula": "Ca2Ti7O16", "space_group": "R-3", "property": "phonon spectrum", "method": {"name": "harmonic phonons by finite displacements in r²SCAN", "program": "The DFT code for the forces and phonopy 4.13 for the interpolation, with our own scripts for the force constants and sums", "known_error": "In our tests of r²SCAN on insulators without moments, the highest optical frequency at Γ, without any longitudinal shift, was typically 1.3% from the measured one (91 crystals) and the entropy at 298 K 1.2% (62), with nine in ten within about 6 and 4%, but one soft polar mode was 30% too low."}, "notes": ["The force constants are from frozen waves at 4 distinct wavevectors, on a superlattice that is at least 12 Å across.", "The LO–TO splitting is from Born charges and ε∞ found by perturbation theory with r²SCAN.", "The sums over the modes are given whether or not the crystal survives to each temperature, and leave out anharmonicity and thermal expansion.", "An instability between the calculated wavevectors could be missed, as could a weak one to a uniform strain.", "The Debye temperature is that of a Debye spectrum with the same mean frequency, and can lie far from the usual one, which rests on the sound waves.", "The dispersion's lines are in the reciprocal axes of the conventional cell, and run from Γ up to the wave that doubles the primitive cell. A point with * is interpolated, which is least sure for the lowest branches, and can make a real mode imaginary. At ζ = 0 the longitudinal modes have their shift for that direction.", "Wavevectors q are in the reciprocal axes of the conventional cell.", "The remaining notes are on the crystal's structure and ground state.", "The gap in r²SCAN is typically 20 to 30% too narrow, by our tests."], "structure": {"cell": {"a": 6.033, "c": 24.752}, "sites": [["Ca", "6c", 0, 0, 0.3327], ["Ti", "3a", 0, 0, 0], ["Ti", "18f", 0.0006, 0.3767, 0.1157], ["O", "6c", 0, 0, 0.2341], ["O", "6c", 0, 0, 0.428], ["O", "18f", 0.0087, 0.7285, 0.9573], ["O", "18f", 0.0186, 0.7327, 0.1367]], "relaxed_in": "r²SCAN", "starting_structure": "a guess, made by putting other elements into another crystal's structure, and relaxing or resizing it with learned potentials"}, "values": {"has_imaginary_modes": false, "highest_frequency_cm-1": 816, "optical_frequencies_at_gamma_cm-1": [102, 127, 127, 155, 155, 167, 168, 168, 199, 200, 200, 219, 219, 225, 225, 233, 242, 249, 262, 262, 286, 287, 293, 293, 307, 315, 315, 317, 317, 321, 321, 341, 355, 355, 365, 365, 379, 392, 392, 393, 401, 401, 433, 443, 443, 444, 444, 481, 481, 484, 484, 491, 492, 518, 523, 542, 546, 546, 547, 547, 560, 618, 628, 628, 629, 629, 663, 734, 734, 756, 756, 808], "frequencies_at_zone_boundary_cm-1": {"q = (0, 1/2, 1)": [89, 121, 127, 138, 144, 151, 162, 164, 171, 172, 179, 183, 191, 194, 208, 219, 230, 231, 238, 246, 254, 258, 259, 273, 275, 280, 285, 300, 304, 315, 316, 322, 330, 331, 342, 349, 353, 368, 369, 375, 376, 386, 390, 404, 412, 421, 431, 435, 436, 458, 460, 484, 491, 505, 513, 514, 517, 532, 542, 550, 571, 577, 577, 590, 599, 633, 634, 657, 702, 723, 731, 737, 758, 760, 795], "q = (1/2, 0, 1/2)": [94, 116, 128, 129, 135, 147, 155, 163, 168, 173, 182, 193, 194, 201, 210, 215, 228, 237, 241, 248, 248, 260, 264, 266, 274, 278, 285, 294, 306, 311, 323, 326, 331, 333, 336, 350, 358, 360, 361, 384, 388, 392, 394, 404, 413, 422, 429, 436, 443, 452, 462, 481, 483, 497, 508, 512, 520, 538, 540, 557, 568, 572, 576, 596, 596, 632, 634, 656, 700, 721, 729, 738, 744, 771, 799], "q = (0, 0, 3/2)": [94, 94, 96, 96, 129, 129, 144, 158, 170, 175, 175, 189, 193, 193, 213, 213, 225, 237, 237, 241, 243, 262, 262, 272, 280, 280, 294, 310, 310, 314, 314, 338, 347, 354, 354, 365, 367, 367, 367, 388, 388, 390, 390, 392, 429, 429, 446, 464, 464, 474, 474, 494, 497, 497, 506, 521, 521, 523, 523, 533, 540, 554, 554, 618, 628, 628, 631, 631, 664, 732, 732, 757, 757, 768, 816]}, "dispersion_cm-1": {"(ζ, 0, 0)": {"ζ = 0": [0, 0, 0, 102, 127, 148, 155, 167, 168, 168, 171, 199, 200, 200, 219, 219, 225, 229, 233, 242, 249, 262, 262, 286, 287, 293, 297, 307, 315, 317, 317, 318, 321, 341, 355, 355, 365, 365, 374, 379, 392, 393, 401, 401, 433, 435, 443, 444, 444, 466, 481, 483, 483, 491, 492, 518, 523, 542, 542, 546, 546, 547, 560, 591, 618, 628, 628, 629, 663, 728, 734, 756, 756, 763, 808], "ζ = 3/4*": [82, 93, 117, 122, 135, 145, 149, 160, 162, 174, 183, 192, 198, 199, 212, 214, 223, 239, 244, 245, 250, 253, 259, 272, 279, 285, 291, 294, 306, 308, 317, 321, 331, 340, 346, 357, 362, 368, 373, 381, 386, 388, 398, 399, 408, 424, 437, 440, 463, 467, 479, 485, 493, 495, 503, 509, 524, 530, 541, 546, 555, 559, 565, 598, 606, 630, 631, 642, 698, 726, 735, 745, 751, 769, 802], "ζ = 3/2": [89, 121, 127, 138, 144, 151, 162, 164, 171, 172, 179, 183, 191, 194, 208, 219, 230, 231, 238, 246, 254, 258, 259, 273, 275, 280, 285, 300, 304, 315, 316, 322, 330, 331, 342, 349, 353, 368, 369, 375, 376, 386, 390, 404, 412, 421, 431, 435, 436, 458, 460, 484, 491, 505, 513, 514, 517, 532, 542, 550, 571, 577, 577, 590, 599, 633, 634, 657, 702, 723, 731, 737, 758, 760, 795]}, "(ζ, ζ, 0)": {"ζ = 0": [0, 0, 0, 102, 127, 148, 155, 167, 168, 168, 171, 199, 200, 200, 219, 219, 225, 229, 233, 242, 249, 262, 262, 286, 287, 293, 297, 307, 315, 317, 317, 318, 321, 341, 355, 355, 365, 365, 374, 379, 392, 393, 401, 401, 433, 435, 443, 444, 444, 466, 481, 483, 483, 491, 492, 518, 523, 542, 542, 546, 546, 547, 560, 591, 618, 628, 628, 629, 663, 728, 734, 756, 756, 763, 808], "ζ = 1/3*": [102, 116, 128, 140, 148, 152, 158, 160, 166, 175, 184, 190, 193, 200, 206, 212, 218, 225, 233, 246, 254, 264, 272, 278, 283, 289, 292, 297, 303, 305, 314, 320, 324, 338, 343, 348, 349, 362, 369, 380, 382, 385, 392, 399, 405, 419, 425, 438, 451, 463, 468, 473, 484, 488, 511, 514, 528, 529, 538, 546, 555, 577, 585, 603, 603, 621, 655, 656, 692, 721, 729, 748, 752, 753, 797], "ζ = 1/2": [89, 121, 127, 138, 144, 151, 162, 164, 171, 172, 179, 183, 191, 194, 208, 219, 230, 231, 238, 246, 254, 258, 259, 273, 275, 280, 285, 300, 304, 315, 316, 322, 330, 331, 342, 349, 353, 368, 369, 375, 376, 386, 390, 404, 412, 421, 431, 435, 436, 458, 460, 484, 491, 505, 513, 514, 517, 532, 542, 550, 571, 577, 577, 590, 599, 633, 634, 657, 702, 723, 731, 737, 758, 760, 795]}, "(0, 0, ζ)": {"ζ = 0": [0, 0, 0, 127, 127, 144, 155, 155, 167, 168, 168, 200, 200, 219, 219, 225, 225, 228, 233, 242, 262, 262, 262, 287, 293, 293, 293, 315, 315, 317, 317, 321, 321, 341, 353, 355, 355, 365, 367, 392, 392, 393, 401, 401, 421, 443, 443, 444, 444, 481, 481, 483, 483, 490, 491, 518, 523, 541, 546, 546, 547, 547, 560, 618, 628, 628, 629, 629, 657, 734, 734, 756, 756, 779, 808], "ζ = 3/4*": [52, 52, 93, 122, 122, 140, 140, 145, 165, 173, 173, 192, 192, 215, 215, 224, 235, 235, 236, 238, 250, 263, 263, 275, 286, 286, 293, 310, 310, 315, 315, 337, 337, 339, 344, 360, 360, 366, 378, 385, 385, 386, 407, 407, 429, 429, 436, 457, 457, 477, 477, 490, 490, 490, 498, 518, 522, 533, 533, 541, 549, 553, 553, 618, 628, 628, 630, 630, 660, 733, 733, 756, 756, 773, 813], "ζ = 3/2": [94, 94, 96, 96, 129, 129, 144, 158, 170, 175, 175, 189, 193, 193, 213, 213, 225, 237, 237, 241, 243, 262, 262, 272, 280, 280, 294, 310, 310, 314, 314, 338, 347, 354, 354, 365, 367, 367, 367, 388, 388, 390, 390, 392, 429, 429, 446, 464, 464, 474, 474, 494, 497, 497, 506, 521, 521, 523, 523, 533, 540, 554, 554, 618, 628, 628, 631, 631, 664, 732, 732, 757, 757, 768, 816]}}, "density_of_states": {"bin_width_cm-1": 50, "percent_of_modes": [0, 2, 6, 10, 10, 10, 11, 10, 7, 7, 8, 5, 5, 2, 5, 3, 1]}, "mean_frequency_cm-1": 388, "mean_frequency_by_element_cm-1": {"Ca": 218, "Ti": 298, "O": 449}, "debye_temperature_of_the_mean_frequency_K": 744, "widest_gap_cm-1": 16, "branch_groups": [{"branches": 74, "range_cm-1": [0, 779], "kinetic_energy_percent": {"O": 64, "Ti": 28}}, {"branches": 1, "range_cm-1": [795, 816], "kinetic_energy_percent": {"O": 92}}], "zero_point_energy_meV_per_atom": 72.2, "vibrational_free_energy_meV_per_atom": {"50 K": 72, "100 K": 71, "200 K": 65, "298 K": 52, "600 K": -24, "1000 K": -180}, "vibrational_entropy_J_per_K_mol_atoms": {"50 K": 0.5, "100 K": 2.9, "200 K": 9.7, "298 K": 16.3, "600 K": 31.0, "1000 K": 43.0}, "isochoric_heat_capacity_J_per_K_mol_atoms": {"50 K": 1.5, "100 K": 6.1, "200 K": 14.1, "298 K": 18.5, "600 K": 22.9, "1000 K": 24.2}, "isochoric_specific_heat_at_298_K_J_per_g_K": 0.687, "mean_on_site_force_constant_N_per_m": {"Ca": 126, "Ti": 318, "O": 219}, "rms_displacement_along_one_axis_at_298_K_Å": {"Ca": 0.074, "Ti": 0.066, "O": 0.073}, "rms_displacement_along_one_axis_at_0_K_Å": {"Ca": 0.046, "Ti": 0.04, "O": 0.054}, "rms_displacement_by_axis_at_298_K_Å": {"Ca": {"c": 0.071, "perpendicular to c": 0.076}, "Ti": {"c": 0.067, "perpendicular to c": 0.066}, "O": {"c": 0.071, "perpendicular to c": 0.073}}}, "ground_state": {"method": "r²SCAN", "program": "dft", "energy_above_hull_meV_per_atom": 43, "magnetic_order": "none"}, "notes_on_the_results": {"notes": ["The optical frequencies at Γ are without the shift of the longitudinal modes, which takes none above the highest.", "The zone's boundary is listed only where a wave doubles the cell. The softest mode there has 93% of its kinetic energy on Ti. Ti moves furthest."]}, "run_times": {"this_property": ["r²SCAN single point, 118 runs: from 12 s (25 atoms, 128 k-points) to 95 s (50 atoms, 64 k-points) on 16 vCPUs (AMD EPYC), summing to 1.8 h.", "r²SCAN DFPT permittivity and Born charges with their ground state (25 atoms, 49 k-points, further k-points of its own for the field's response): 17 s on 16 vCPUs (AMD EPYC).", "phonopy, phonon spectrum and thermal properties from given force constants (25 atoms): 17 s on 4 vCPUs (AMD EPYC).", "phonopy, phonon density of states from given force constants (25 atoms): 7 s on 4 vCPUs (AMD EPYC).", "phonopy, phonon dispersion from given force constants (25 atoms): 3 s on 4 vCPUs (AMD EPYC).", "Together these used 30 vCPU-hours."]}}